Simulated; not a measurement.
{"formula": "KRaSiO3(OH)", "space_group": "P2_1", "property": "orbital make-up of the electronic states", "method": {"name": "r²SCAN, with Löwdin's projections of the states", "program": "our DFT code", "known_error": "In our tests on 61 crystals, our DFT code and VASP agreed within 0.05 eV on a centre and 1 point on a share nine times in ten, but another choice of orbitals often changes a share by 10 to 60% of itself, and typically moves a centre by 0.1 eV, or by 0.3 for an early metal's d and 0.7 for a metal's p."}, "notes": ["Our DFT code projects the states on free atoms' orbitals, made orthogonal by Löwdin's method, and our own script averages over energy, so counts and shares are approximate.", "A shell's centre is the mean energy of the middle 80% of its filled states, over all its element's atoms, and its marks are the means around their 10% and 90% points. Its count includes its share of the bonds, so a formally empty shell has one too.", "What a shell has below the lowest energy that is counted, as in the 2s bands of N, O and F, is left out, so its count can be short.", "Energies are from the valence-band top, and states are counted down to −12 eV, or −17 for K 3p. A shell may have gaps between its marks, so its centre is a mean and needn't be a level. Weight in a distant band can pull a mark far out, and the centre too.", "The shares of the highest filled and the lowest empty state are means over any states that are degenerate with them. Those within 0.3 eV can differ, since a flatter band nearby can outweigh that state.", "The empty d shell of Ra is projected on for the shares, and not for the counts.", "The d shell of Ra is wide enough to take in part of the neighbours' states, so its weight in the filled states can be too high.", "The values leave out spin–orbit coupling.", "The remaining notes are on the crystal's structure and ground state.", "Nearly all the compounds of Ra from which the hull is built are copies of like elements' compounds, so a missing competing phase is likelier than usual.", "The gap in r²SCAN is typically 20 to 30% too narrow, by our tests."], "caution": "Some of these results are doubtful; see the notes after them.", "values": {"filled_shells": {"K 3p": {"electrons_per_atom": 6.0, "centre_eV": -12.12, "lower_mark_eV": -12.2, "upper_mark_eV": -12.1}, "H 1s": {"electrons_per_atom": 0.3, "centre_eV": -6.78, "lower_mark_eV": -7.6, "upper_mark_eV": -3.9}, "Si 3p": {"electrons_per_atom": 0.9, "centre_eV": -3.27, "lower_mark_eV": -6.4, "upper_mark_eV": -1.5}, "O 2p": {"electrons_per_atom": 5.2, "centre_eV": -1.96, "lower_mark_eV": -5.4, "upper_mark_eV": -0.3}}, "shares_within_0.3_eV_of_the_valence_band_top_percent": {"O 2p": 94, "Ra 6d": 2, "the rest": 4}, "shares_within_0.3_eV_of_the_conduction_band_bottom_percent": {"Ra 6d": 7, "O 2p": 3, "H 1s": 1, "the rest": 89}, "shares_of_the_highest_filled_state_percent": {"O 2p": 95, "Ra 6d": 1, "the rest": 4}, "shares_of_the_lowest_empty_state_percent": {"Ra 6d": 6, "H 1s": 1, "O 2p": 1, "the rest": 92}}, "structure": {"cell": {"a": 5.974, "b": 8.271, "c": 5.876, "beta": 118.66}, "sites": [["K", "2a", 0.1941, 0, 0.3745], ["Ra", "2a", 0.4928, 0.7445, 0.026], ["H", "2a", 0.0706, 0.7069, 0.4881], ["Si", "2a", 0.1196, 0.4752, 0.2915], ["O", "2a", 0.143, 0.3213, 0.4757], ["O", "2a", 0.1764, 0.0053, 0.9211], ["O", "2a", 0.212, 0.6434, 0.4864], ["O", "2a", 0.3107, 0.4683, 0.1695]], "relaxed_in": "r²SCAN", "starting_structure": "a guess, made by putting other elements into another crystal's structure, with its cell estimated from like compounds, by learned potentials and a fit to DFT's volumes"}, "ground_state": {"method": "r²SCAN", "program": "our DFT code", "energy_above_hull_meV_per_atom": 25, "magnetic_order": "none"}, "notes_on_the_results": {"notes": ["The highest energy at which K 3p holds most of the states is −11.99 eV, and the next band begins 2.60 eV above that.", "The rest of the states lies in shells that aren't named, such as most elements' outer s, or in no orbital, as between the atoms. At the conduction-band bottom it is so large that the named shells are a poor description. Most metals' empty p shells aren't projected on, so their neighbours' counts and shares take in part of that weight."]}, "run_times": {"this_property": ["Our DFT code, r²SCAN single point with density of states, 2 runs (16 atoms, 75 k-points, 847-point k-mesh for the density of states): 68 to 73 s each on 16 vCPUs (Intel Xeon).", "Of these, the runs added for the analysis of the shells (methods run: r²SCAN) used 18 vCPU-minutes.", "Of these, the runs added for the analysis of the band edges (methods run: r²SCAN) used 19 vCPU-minutes.", "A calculation may also rest on runs that weren't added for it."]}}